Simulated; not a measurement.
{"subject": "Diffusion of Zn along the Σ5 (310)[001] symmetric tilt boundary of Mo (bcc)", "series": ["Solutes and the host's own atoms diffusing along the Σ5 (310)[001] symmetric tilt boundary of Mo (bcc), in which the moving element changes", "Diffusion of Zn along grain boundaries of Mo (bcc), in which the boundary changes", "Diffusion of Zn along the Σ5 (310)[001] symmetric tilt boundary of metals, in which the host changes"], "method": "Plane-wave PAW r²SCAN, at a cutoff of 450 eV, with no spin–orbit coupling, zero-point energy, tunnelling or entropy. The periodic cell has 130 sites and one defect, 9.3 Å from its images. Its size is fixed, as are the atoms at its second boundary, 13.2 Å away. The perfect crystal's cell has 128 sites, and meshes that are about as dense. A learned potential proposed the defect's forms and the hops between them, some of several atoms at once, within about 4.5 Å of the boundary. An optimiser of ours then relaxed on r²SCAN's forces the forms that might be lowest, and the forms and saddles of the lowest routes, aiming at 0.03 eV/Å, on 5 k-points and with a Gaussian smearing of 0.25 eV. Those runs had no spin. Hops in which atoms pass from site to site in a ring round the cell were left out. Each relaxed hop was traced from end to end, in steps that move no atom by more than about 1 Å, so a short one may have no points but its ends and its top. No frequencies were calculated. Each energy is a single point on 26 k-points, with a search for lower electronic states, extrapolated from a smearing of 0.15 eV. There the program solves a few k-points and interpolates to the rest, and the search's trials take a coarser mesh. The other methods are such single points on r²SCAN's deciding structures, on 26 k-points, scaled to their own volume of Mo: PBEsol (300 eV, lengths × 0.9932) and RPBE (300 eV, lengths × 1.008). Lengths, charges and moments are r²SCAN's. A route is a chain of hops that carries Zn on without end, at least partly along the named direction, and its migration barrier is its highest point over that defect's lowest form. A guest and its vacancy or extra atom travel together, within about half the cell's width, so routes on which they part are left out. Each activation energy counts from the lowest state in its own cell, so where the boundary binds the mover it can have a higher one than the crystal and still carry more. An activation energy adds the cost of forming that defect from the lowest state of Zn in the same cell, with the host's atoms taken from or given to the perfect crystal.", "known_errors": "In random cases without a gap, a second search, twice as hard and on another potential, changed the easiest direction's value by 0.03 eV on average (2% of the mean value), and by over 0.1 eV in 4 of 32, and the other direction's by 0.02 eV on average (1% of the mean value), and by over 0.1 eV in 3 of 32. In tests, mostly of metals' grain boundaries, a new search in a cell of about twice the area changed the easiest direction's value by 0.15 eV on average (8% of the mean value), and by over 0.1 eV in 7 of 12, and the other direction's by 0.13 eV on average (6% of the mean value), and by over 0.1 eV in 3 of 11. One ordered boundary or interface at 0 K isn't a real one, which is more disordered and has many routes.", "lab_check": "This sort missed its lab check, of activation energies in metals. Differences between guests in one metal were off by 0.41 eV, or 148% of their measured size. Differences between metals' self-diffusion were off by 0.50 eV, or 54% of their measured size. Most guests' measurements are of the triple product, which includes segregation, and were compared with the route's top over the guest in the perfect crystal. The median of three of our higher-energy boundaries stood for a polycrystal. Each was taken in its easiest direction, though a real polycrystal needs the harder ones too.", "clean_boundary": {"method": "r²SCAN", "crystal": "bcc", "sigma": 5, "disorientation_deg": 36.87, "energy_J_m2": 1.835, "excess_volume_A": 0.24, "work_of_separation_J_m2": 4.91, "roomiest_hole_radius_A": 2.19, "roomiest_hole_radius_in_the_bulk_A": 1.76, "repeat_in_coincidence_cells": 1, "found_by": "A search of 1,734 trials on interatomic potentials, ranked by the learned PET-MAD, varied the grains' slide, the boundary's number of atoms and its repeat, at the crystal's composition. r²SCAN relaxed the lowest candidates, and this is the lowest of those that ended soundly, or the simplest that ties with it."}, "doubts": ["Some of these results are doubtful; see the notes after them."], "in_the_perfect_crystal": [{"defect": "Zn on a site", "searched": {"PET-MAD": {"starts": 5, "forms": 1}, "r²SCAN": {"forms": 1}}, "forms": [{"form": "A", "Zn": {"neighbours_A": {"Mo": [2.76, 2.76, 2.76, 2.76, 2.76, 2.76, 2.76, 2.76, 3.11, 3.11, 3.11, 3.11, 3.11, 3.11]}, "next_atom_beyond_those_A": 4.46, "Voronoi_volume_A3": 15.9, "from_the_nearest_Mo_site_A": 0.0, "Bader_charge_e": -0.15}, "over_the_lowest_form_eV": {"r²SCAN": 0.0}}], "lowest_form_over_the_lowest_state_of_Zn_here_eV": {"r²SCAN": 0.0, "PBEsol": 0.0, "RPBE": 0.0}}, {"defect": "Zn in place of Mo, with one Mo vacancy", "searched": {"PET-MAD": {"starts": 25, "forms": 5, "paths": 11}, "r²SCAN": {"forms": 3, "paths": 3}}, "forms": [{"form": "A", "Zn": {"neighbours_A": {"Mo": [2.72, 2.72, 2.72, 2.78, 2.79, 2.79, 2.9, 3.01, 3.01, 3.01, 3.2, 3.21, 3.21]}, "next_atom_beyond_those_A": 4.3, "Voronoi_volume_A3": 17.6, "from_the_nearest_Mo_site_A": 0.16, "Bader_charge_e": -0.15}, "emptiest_Mo_site_before_it_was_emptied": {"neighbours_A": {"Mo": [2.73, 2.73, 2.73, 2.73, 2.73, 2.73, 2.73, 2.73, 3.15, 3.15, 3.15, 3.15, 3.15, 3.15]}, "next_atom_beyond_those_A": 4.46, "Voronoi_volume_A3": 15.6}, "nearest_atom_to_that_site_now_A": 2.57, "Zn_to_that_A": 2.57, "over_the_lowest_form_eV": {"r²SCAN": 0.0}}, {"form": "B", "Zn": {"neighbours_A": {"Mo": [2.75, 2.75, 2.75, 2.75, 2.76, 2.76, 2.76, 2.76, 3.1, 3.1, 3.1, 3.1, 3.12]}, "next_atom_beyond_those_A": 4.43, "Voronoi_volume_A3": 16.2, "from_the_nearest_Mo_site_A": 0.01, "Bader_charge_e": -0.24}, "emptiest_Mo_site_before_it_was_emptied": {"neighbours_A": {"Mo": [2.73, 2.73, 2.73, 2.73, 2.73, 2.73, 2.73, 2.73, 3.15, 3.15, 3.15, 3.15, 3.15, 3.15]}, "next_atom_beyond_those_A": 4.46, "Voronoi_volume_A3": 15.6}, "nearest_atom_to_that_site_now_A": 2.71, "Zn_to_that_A": 3.14, "over_the_lowest_form_eV": {"r²SCAN": 0.38}}], "lowest_form_over_the_lowest_state_of_Zn_here_eV": {"r²SCAN": 2.88, "PBEsol": 2.82, "RPBE": 2.58}, "main_hops": [{"hop": 1, "between_forms": ["A", "A"], "atoms_that_move_A": [["Zn", 2.4]], "Zn_at_the_top": {"neighbours_A": {"Mo": [2.65, 2.65, 2.65, 2.65, 2.65, 2.65]}, "next_atom_beyond_those_A": 3.39, "Voronoi_volume_A3": 19.3, "Bader_charge_e": -0.09}, "top_over_its_two_ends_eV": {"r²SCAN": [0.5, 0.5]}, "top_over_the_lowest_form_eV": {"r²SCAN": 0.5}}, {"hop": 2, "between_forms": ["A", "B"], "atoms_that_move_A": [["Mo", 2.68]], "Mo_at_the_top": {"neighbours_A": {"Mo": [2.63, 2.63, 2.67, 2.69, 2.7], "Zn": [2.68]}, "next_atom_beyond_those_A": 3.25, "Voronoi_volume_A3": 19.2, "Bader_charge_e": 0.14}, "top_over_its_two_ends_eV": {"r²SCAN": [1.48, 1.1]}, "top_over_the_lowest_form_eV": {"r²SCAN": 1.48}}], "lowest_route_in_any_direction": {"hops_in_a_repeat": 5, "repeat_A": 2.74, "highest_hop": 2, "migration_barrier_eV": {"r²SCAN": 1.48, "PBEsol": 1.36, "RPBE": 1.33}}}, {"defect": "Zn as an interstitial, or on a site beside an interstitial Mo atom", "not_calculated": "The learned potential put this defect's forms, and any routes that it found, over 1 eV above another's."}], "at_the_boundary": [{"defect": "Zn on a site", "searched": {"PET-MAD": {"starts": 21, "forms": 5}, "r²SCAN": {"forms": 3}}, "forms": [{"form": "A", "Zn": {"height_A": 1.27, "neighbours_A": {"Mo": [2.57, 2.65, 2.67, 2.7, 2.71, 2.72, 2.97, 3.0, 3.01, 3.03, 3.24, 3.24]}, "next_atom_beyond_those_A": 3.47, "Voronoi_volume_A3": 16.4, "from_the_nearest_Mo_site_A": 0.15, "Bader_charge_e": -0.25}, "over_the_lowest_form_eV": {"r²SCAN": 0.0}}], "lowest_form_over_the_lowest_state_of_Zn_here_eV": {"r²SCAN": 0.0, "PBEsol": 0.0, "RPBE": 0.0}}, {"defect": "Zn in place of Mo, with one Mo vacancy", "not_calculated": "The learned potential put this defect's forms, and any routes that it found, over 1 eV above another's."}, {"defect": "Zn as an interstitial, or on a site beside an interstitial Mo atom", "searched": {"PET-MAD": {"starts": 155, "forms": 38, "paths": 302}, "r²SCAN": {"forms": 3, "paths": 3, "further_tops_looked_at": 8}}, "forms": [{"form": "A", "Zn": {"height_A": 0.0, "neighbours_A": {"Mo": [2.4, 2.4, 2.47, 2.47, 2.52, 2.52, 2.57, 2.57, 3.08]}, "next_atom_beyond_those_A": 3.71, "Voronoi_volume_A3": 12.8, "from_the_nearest_Mo_site_A": 2.01, "Bader_charge_e": -0.63}, "over_the_lowest_form_eV": {"r²SCAN": 0.0}}, {"form": "B", "Zn": {"height_A": 1.28, "neighbours_A": {"Mo": [2.39, 2.39, 2.59, 2.6, 2.61, 2.65, 2.69, 2.8, 2.86]}, "next_atom_beyond_those_A": 3.31, "Voronoi_volume_A3": 14.2, "from_the_nearest_Mo_site_A": 0.94, "Bader_charge_e": -0.48}, "Mo_atom_farthest_off_a_site": {"height_A": 0.39, "neighbours_A": {"Mo": [2.39, 2.53, 2.55, 2.62, 2.63, 2.75, 2.87], "Zn": [2.39]}, "next_atom_beyond_those_A": 3.0, "Voronoi_volume_A3": 14.1, "from_the_nearest_Mo_site_A": 1.51}, "Zn_to_that_A": 2.39, "host_atoms_well_off_their_sites": 1, "over_the_lowest_form_eV": {"r²SCAN": 0.59}}], "lowest_form_over_the_lowest_state_of_Zn_here_eV": {"r²SCAN": 1.14, "PBEsol": 1.11, "RPBE": 1.17}, "main_hops": [{"hop": 1, "between_forms": ["A", "B"], "atoms_that_move_A": [["Zn", 2.53], ["Mo", 1.56]], "Zn_at_the_top": {"height_A": 0.92, "neighbours_A": {"Mo": [2.43, 2.45, 2.46, 2.49, 2.6, 2.71, 2.98]}, "next_atom_beyond_those_A": 3.24, "Voronoi_volume_A3": 15.4, "Bader_charge_e": -0.34}, "top_over_its_two_ends_eV": {"r²SCAN": [1.33, 0.75]}, "top_over_the_lowest_form_eV": {"r²SCAN": 1.33}}], "lowest_route_along_[001]": {"hops_in_a_repeat": 3, "repeat_A": {"[001]": 1.58, "[1-30]": 4.98}, "highest_hop": 1, "migration_barrier_eV": {"r²SCAN": 1.33, "PBEsol": 1.17, "RPBE": 1.1}}, "lowest_route_along_[1-30]": {"hops_in_a_repeat": 3, "repeat_A": {"[001]": 1.58, "[1-30]": 4.98}, "highest_hop": 1, "migration_barrier_eV": {"r²SCAN": 1.33, "PBEsol": 1.17, "RPBE": 1.1}}}], "result": {"in the perfect crystal": {"carried_in_r²SCAN_by": "Zn in place of Mo, with one Mo vacancy", "activation_energy_eV": {"r²SCAN": 4.35, "PBEsol": 4.18, "RPBE": 3.92}}, "along [001]": {"carried_in_r²SCAN_by": "Zn as an interstitial, or on a site beside an interstitial Mo atom", "activation_energy_eV": {"r²SCAN": 2.47, "PBEsol": 2.27, "RPBE": 2.27}}, "along [1-30]": {"carried_in_r²SCAN_by": "Zn as an interstitial, or on a site beside an interstitial Mo atom", "activation_energy_eV": {"r²SCAN": 2.47, "PBEsol": 2.27, "RPBE": 2.27}}, "segregation_energy_eV_negative_if_bound": {"r²SCAN": -0.36, "PBEsol": -0.3, "RPBE": -0.3}, "easiest_top_over_the_lowest_state_in_the_perfect_crystal_eV": {"r²SCAN": 2.11, "PBEsol": 1.97, "RPBE": 1.97}, "easiest_direction_less_the_perfect_crystal_eV": {"r²SCAN": -1.88, "PBEsol": -1.9, "RPBE": -1.64}, "agreement": "The methods agree on the sign. In r²SCAN, PBEsol and RPBE the activation energy is lower along the boundary. They span 0.26 eV, or 14% of the largest.", "with_the_segregation_energy_counted": {"about": "That difference plus the segregation energy is the change in the activation energy of the flux of Zn, while it's dilute and in equilibrium with the perfect crystal. A strongly bound one soon fills its sites, and then gains less.", "easiest_direction_less_the_perfect_crystal_eV": {"r²SCAN": -2.24, "PBEsol": -2.21, "RPBE": -1.95}, "agreement": "The methods agree on the sign. In r²SCAN, PBEsol and RPBE that flux has a lower activation energy along the boundary. They span 0.29 eV, or 13% of the largest."}, "log10_rates": {"about": "The common logarithm of (kT/h) exp(−E/kT), per second, with that activation energy as E. The prefactor is assumed, and entropies and correlation are left out, so it may be off by a few powers of ten.", "at_100_C": {"easiest direction": {"r²SCAN": -20.5, "PBEsol": -17.8, "RPBE": -17.8, "spread": 2.7}, "perfect crystal": {"r²SCAN": -45.9, "PBEsol": -43.6, "RPBE": -40.1, "spread": 5.8}}, "at_400_C": {"easiest direction": {"r²SCAN": -5.3, "PBEsol": -3.8, "RPBE": -3.8, "spread": 1.5}, "perfect crystal": {"r²SCAN": -19.4, "PBEsol": -18.1, "RPBE": -16.2, "spread": 3.2}}}}, "structures": {"of": "Zn as an interstitial, or on a site beside an interstitial Mo atom, at the boundary, relaxed in r²SCAN", "cell_A": [[7.8769, 4.9818, 0.0], [-7.8769, 4.9818, 0.0], [0.0, 0.0, 26.3914]], "boundary_at_z_A": 13.2, "symbols": "Mo Mo Mo Mo Mo Mo Mo Mo Mo Mo Mo Mo Mo Mo Mo Mo Mo Mo Mo Mo Mo Mo Mo Mo Mo Mo Mo Mo Mo Mo Mo Mo Mo Mo Mo Mo Mo Mo Mo Mo Mo Mo Mo Mo Mo Mo Mo Mo Mo Mo Mo Mo Mo Mo Mo Mo Mo Mo Mo Mo Mo Mo Mo Mo Mo Mo Mo Mo Mo Mo Mo Mo Mo Mo Mo Mo Mo Mo Mo Mo Mo Mo Mo Mo Mo Mo Mo Mo Mo Mo Mo Mo Mo Mo Mo Mo Mo Mo Mo Mo Mo Mo Mo Mo Mo Mo Mo Mo Mo Mo Mo Mo Mo Mo Mo Mo Mo Mo Mo Mo Mo Mo Mo Mo Mo Mo Mo Mo Mo Mo Zn", "lowest_form_A": [[-3.15, 9.43, 0.0], [-3.57, 6.48, 1.19], [-2.73, 6.48, 25.2], [0.0, 9.43, 0.0], [-0.42, 6.48, 1.19], [0.42, 6.48, 25.2], [1.58, 4.44, 0.0], [1.15, 1.5, 1.19], [2.0, 1.5, 25.2], [3.15, 9.43, 0.0], [2.73, 6.48, 1.19], [3.57, 6.48, 25.2], [6.3, 9.43, 0.0], [5.88, 6.48, 1.19], [6.72, 6.48, 25.2], [-1.88, 8.48, 2.1], [-1.9, 5.47, 3.1], [-3.46, 7.48, 4.1], [-1.87, 9.46, 5.08], [-1.87, 6.47, 6.06], [-3.44, 8.47, 7.06], [-3.43, 5.48, 8.06], [-1.84, 7.46, 9.04], [-0.27, 9.46, 10.04], [-3.4, 6.45, 11.05], [-1.91, 8.45, 11.97], [-1.59, 5.54, 13.2], [-1.23, 8.43, 14.42], [-2.9, 6.47, 15.33], [-2.87, 9.47, 16.33], [-1.3, 7.48, 17.35], [-2.88, 5.49, 18.34], [-2.86, 8.48, 19.32], [-1.28, 6.48, 20.33], [-1.27, 9.46, 21.31], [-2.84, 7.48, 22.3], [-4.4, 5.47, 23.3], [-1.27, 8.48, 24.29], [1.27, 8.48, 2.1], [1.25, 5.47, 3.1], [-0.3, 7.48, 4.1], [1.28, 9.46, 5.07], [1.28, 6.47, 6.07], [-0.29, 8.47, 7.07], [-0.28, 5.48, 8.07], [1.3, 7.47, 9.05], [2.88, 9.47, 10.05], [-0.27, 6.46, 11.07], [1.21, 8.45, 11.98], [1.58, 5.41, 13.19], [1.95, 8.45, 14.41], [0.29, 6.49, 15.33], [0.27, 9.47, 16.34], [1.86, 7.47, 17.34], [0.29, 5.49, 18.33], [0.29, 8.47, 19.32], [1.87, 6.47, 20.32], [1.88, 9.46, 21.32], [0.31, 7.48, 22.3], [-1.25, 5.47, 23.3], [1.88, 8.48, 24.3], [2.84, 3.5, 2.1], [2.83, 0.49, 3.09], [1.27, 2.5, 4.1], [2.85, 4.49, 5.08], [2.86, 1.49, 6.05], [1.28, 3.49, 7.07], [1.3, 0.49, 8.03], [2.88, 2.48, 9.0], [4.49, 4.53, 9.98], [1.32, 1.45, 10.9], [3.03, 3.61, 11.77], [3.23, 0.44, 13.18], [3.52, 3.5, 14.4], [1.84, 1.45, 15.49], [1.86, 4.5, 16.36], [3.43, 2.49, 17.35], [1.86, 0.49, 18.36], [1.87, 3.49, 19.33], [3.44, 1.49, 20.33], [3.45, 4.48, 21.32], [1.88, 2.5, 22.3], [0.32, 0.49, 23.3], [3.46, 3.5, 24.3], [4.42, 8.48, 2.1], [4.4, 5.47, 3.1], [2.85, 7.48, 4.1], [4.43, 9.46, 5.08], [4.43, 6.48, 6.06], [2.86, 8.47, 7.07], [2.87, 5.49, 8.06], [4.45, 7.48, 9.04], [6.02, 9.47, 10.06], [2.86, 6.49, 11.06], [4.38, 8.43, 11.97], [4.75, 5.54, 13.19], [5.07, 8.45, 14.43], [3.42, 6.46, 15.32], [3.43, 9.46, 16.35], [5.0, 7.46, 17.35], [3.44, 5.48, 18.32], [3.44, 8.47, 19.32], [5.02, 6.48, 20.33], [5.03, 9.47, 21.32], [3.46, 7.48, 22.3], [1.9, 5.47, 23.3], [5.03, 8.48, 24.3], [7.57, 8.48, 2.1], [7.56, 5.47, 3.1], [6.0, 7.48, 4.1], [7.58, 9.46, 5.08], [7.58, 6.48, 6.06], [6.01, 8.48, 7.07], [6.03, 5.49, 8.06], [7.6, 7.47, 9.04], [9.17, 9.48, 10.04], [6.05, 6.47, 11.07], [7.51, 8.48, 11.99], [7.81, 5.42, 13.21], [8.01, 8.59, 14.62], [6.55, 6.45, 15.34], [6.54, 9.51, 16.41], [8.15, 7.46, 17.4], [6.58, 5.48, 18.33], [6.59, 8.48, 19.33], [8.17, 6.47, 20.34], [8.18, 9.47, 21.32], [6.61, 7.48, 22.3], [5.05, 5.47, 23.29], [8.18, 8.48, 24.3], [1.58, 2.34, 13.2]], "top_of_the_easiest_route_A": [[-3.15, 9.43, 0.0], [-3.57, 6.48, 1.19], [-2.73, 6.48, 25.2], [0.0, 9.43, 0.0], [-0.42, 6.48, 1.19], [0.42, 6.48, 25.2], [1.58, 4.44, 0.0], [1.15, 1.5, 1.19], [2.0, 1.5, 25.2], [3.15, 9.43, 0.0], [2.73, 6.48, 1.19], [3.57, 6.48, 25.2], [6.3, 9.43, 0.0], [5.88, 6.48, 1.19], [6.72, 6.48, 25.2], [-1.88, 8.51, 2.1], [-1.9, 5.52, 3.1], [-3.45, 7.56, 4.09], [-1.87, 9.56, 5.07], [-1.86, 6.6, 6.06], [-3.43, 8.62, 7.06], [-3.43, 5.64, 8.06], [-1.85, 7.65, 9.02], [-0.26, 9.69, 10.01], [-3.39, 6.7, 11.06], [-1.82, 8.79, 11.9], [-1.69, 5.71, 13.08], [-0.71, 8.12, 14.15], [-2.86, 6.24, 15.42], [-2.83, 9.22, 16.34], [-1.26, 7.3, 17.34], [-2.88, 5.33, 18.35], [-2.86, 8.33, 19.32], [-1.28, 6.36, 20.33], [-1.28, 9.37, 21.31], [-2.84, 7.4, 22.29], [-4.4, 5.42, 23.3], [-1.26, 8.45, 24.3], [1.28, 8.51, 2.1], [1.25, 5.52, 3.09], [-0.3, 7.56, 4.09], [1.28, 9.57, 5.07], [1.29, 6.6, 6.05], [-0.29, 8.61, 7.05], [-0.29, 5.65, 8.06], [1.29, 7.66, 9.02], [2.89, 9.69, 10.01], [-0.28, 6.7, 11.04], [1.26, 8.74, 11.93], [1.3, 5.89, 13.0], [2.17, 8.19, 14.24], [0.3, 6.18, 15.42], [0.33, 9.28, 16.29], [1.88, 7.31, 17.32], [0.28, 5.32, 18.39], [0.3, 8.34, 19.3], [1.87, 6.36, 20.32], [1.87, 9.37, 21.31], [0.31, 7.41, 22.29], [-1.25, 5.42, 23.3], [1.89, 8.45, 24.3], [2.85, 3.53, 2.1], [2.83, 0.54, 3.09], [1.27, 2.58, 4.09], [2.86, 4.58, 5.07], [2.86, 1.61, 6.05], [1.29, 3.63, 7.05], [1.3, 0.67, 8.06], [2.88, 2.66, 8.99], [4.47, 4.7, 10.0], [1.35, 1.72, 11.04], [2.94, 3.74, 11.77], [3.1, 0.72, 13.16], [4.57, 3.21, 13.95], [1.78, 1.33, 15.34], [1.78, 4.27, 16.5], [3.42, 2.32, 17.31], [1.85, 0.35, 18.32], [1.87, 3.34, 19.36], [3.44, 1.38, 20.31], [3.45, 4.38, 21.32], [1.88, 2.42, 22.3], [0.32, 0.43, 23.3], [3.46, 3.47, 24.3], [4.43, 8.51, 2.1], [4.41, 5.53, 3.09], [2.85, 7.56, 4.09], [4.43, 9.56, 5.07], [4.44, 6.6, 6.05], [2.86, 8.62, 7.06], [2.86, 5.65, 8.04], [4.45, 7.65, 9.03], [6.04, 9.68, 10.03], [2.85, 6.73, 11.01], [4.38, 8.71, 11.95], [4.46, 5.9, 13.01], [5.04, 8.31, 14.35], [3.37, 6.14, 15.37], [3.41, 9.29, 16.33], [4.97, 7.27, 17.32], [3.44, 5.32, 18.36], [3.44, 8.34, 19.32], [5.02, 6.36, 20.32], [5.02, 9.37, 21.32], [3.46, 7.4, 22.29], [1.9, 5.42, 23.3], [5.04, 8.45, 24.3], [7.58, 8.51, 2.1], [7.56, 5.53, 3.1], [6.0, 7.56, 4.09], [7.58, 9.56, 5.07], [7.59, 6.59, 6.06], [6.02, 8.62, 7.06], [6.03, 5.66, 8.04], [7.6, 7.65, 9.04], [9.18, 9.67, 10.0], [6.05, 6.73, 11.04], [7.63, 8.68, 11.98], [7.88, 5.78, 13.09], [7.68, 8.3, 14.49], [6.47, 6.15, 15.34], [6.51, 9.29, 16.47], [8.12, 7.27, 17.35], [6.59, 5.31, 18.32], [6.58, 8.32, 19.35], [8.17, 6.35, 20.32], [8.18, 9.37, 21.33], [6.6, 7.4, 22.3], [5.05, 5.42, 23.3], [8.19, 8.45, 24.3], [2.19, 3.71, 14.11]]}, "notes_on_the_results": {"doubts": ["For Zn as an interstitial, or on a site beside an interstitial Mo atom, at the boundary: at its highest point in either direction the two sides have sheared by 0.4 Å, which one defect couldn't do to a wide boundary, so that barrier may depend on the cell's width."]}, "run_times": ["search for forms and paths on the learned potential PET-MAD, 15 runs (127 to 131 atoms): 2 to 3,545 s each on 8 vCPUs (AMD EPYC, Intel Xeon).", "search for forms and paths on the learned potential PET-MAD, 2 runs (129 to 131 atoms): 1,718 to 2,218 s each on 16 vCPUs (AMD EPYC).", "force constants on the learned potential PET-MAD, from which DFT's optimiser starts, 5 runs (130 to 131 atoms): 29 to 77 s each on 8 vCPUs (AMD EPYC, Intel Xeon).", "r²SCAN relaxations of forms, paths and saddles in the DFT code, 7 runs (130 to 131 atoms): 14 to 70 s each on one H100.", "r²SCAN single point, with a search for lower electronic states, in the DFT code, 9 runs (127 to 131 atoms): 32 to 54 s each on one H100.", "PBEsol stresses of the perfect crystal, for its lattice, in the DFT code (1 atoms): 5 s on 16 vCPUs (AMD EPYC).", "PBEsol single point, with a search for lower electronic states, in the DFT code, 6 runs (127 to 131 atoms): 19 to 27 s each on one H100.", "RPBE stresses of the perfect crystal, for its lattice, in the DFT code (1 atoms): 4 s on 16 vCPUs (AMD EPYC).", "RPBE single point, with a search for lower electronic states, in the DFT code, 6 runs (127 to 131 atoms): 17 to 26 s each on one H100.", "r²SCAN single point, with a search for lower electronic states, in the DFT code, 2 runs (128 to 130 atoms): 265 to 606 s each on 16 vCPUs (AMD EPYC).", "PBEsol single point, with a search for lower electronic states, in the DFT code, 2 runs (128 to 130 atoms): 143 to 260 s each on 16 vCPUs (AMD EPYC).", "RPBE single point, with a search for lower electronic states, in the DFT code, 2 runs (128 to 130 atoms): 108 to 254 s each on 16 vCPUs (AMD EPYC).", "r²SCAN relaxations of forms, paths and saddles in the DFT code, 7 runs (127 to 128 atoms): 425 to 1,130 s each on 8 vCPUs (AMD EPYC 9755)."]}